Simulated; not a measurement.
{"formula": "Zn4OF6", "space_group": "P6_3mc", "property": "effective masses", "method": {"name": "r²SCAN without spin–orbit coupling or phonons, as the bare bands' conductivity masses, averaged over each edge's carriers at 300 K", "program": "The DFT code and BoltzTraP2 26.3.1", "known_error": "We have no test on bands as narrow as its holes', whose masses depend strongly on the functional, and whose real carriers often hop as small polarons, while in our tests the electrons' masses of 12 semiconductors were 8% off HSE06's."}, "notes": ["A carrier's mass is the harmonic mean over directions.", "The distance to the next band is the least at one k-point, among the states within 0.1 eV of the edge.", "The remaining notes are on the crystal's structure and ground state.", "The gap of a halide in r²SCAN is typically 25 to 35% too narrow, by our tests."], "values": {"electron_mass_mₑ": 0.38, "electron_masses_by_direction_mₑ": {"in the ab plane": 0.37, "along c": 0.39}, "electron_density_of_states_mass_mₑ": 0.37, "effective_density_of_conduction_states_at_300_K_per_cm3": 5.7e+18, "conduction_bottom_at": "Γ", "distance_to_the_next_conduction_band_eV": 4.02, "hole_mass_mₑ": 3.9, "hole_masses_by_direction_mₑ": {"in the ab plane": 4.4, "along c": 3.2}, "hole_density_of_states_mass_mₑ": 5.6, "effective_density_of_valence_states_at_300_K_per_cm3": 3.3e+20, "valence_top_at": "Γ", "distance_to_the_next_valence_band_eV": 0.0}, "structure": {"cell": {"a": 7.05, "c": 5.285}, "sites": [["Zn", "2b", "1/3", "2/3", 0], ["Zn", "6c", 0.1838, 0.8162, 0.479], ["O", "2b", "1/3", "2/3", 0.3518], ["F", "6c", 0.1269, 0.8731, 0.0888], ["F", "6c", 0.4586, 0.5414, 0.7628]], "relaxed_in": "r²SCAN", "starting_structure": "a guess, made by putting other elements into another crystal's structure, and relaxing or resizing it with learned potentials"}, "ground_state": {"method": "r²SCAN", "program": "dft", "energy_above_hull_meV_per_atom": 94, "magnetic_order": "none"}, "notes_on_the_results": {"notes": ["Two bands meet at the valence top, to within 5 meV.", "The remaining notes are on the crystal's structure and ground state.", "Another structure of this formula, one built by analogy with a form of Cd₄OF₆, in space group P4_2/nmc, lies 53 meV per atom below the crystal."]}, "run_times": {"this_property": ["r²SCAN single point with band energies, 2 runs (22 atoms, 80 k-points): 19 s (bands at 35 k-points) and 52 s (bands at 28 k-points) on 4 vCPUs (Intel Xeon).", "r²SCAN single point with band energies, 3 runs (22 atoms, 80 k-points): from 15 s (bands at 86 k-points) to 47 s (bands at 320 k-points) on 16 vCPUs (AMD EPYC), summing to 1.8 min.", "BoltzTraP2, band interpolation and Boltzmann transport (22 atoms, 5 bands, 125 irreducible k-points): 5 s on 4 vCPUs (AMD EPYC).", "Together these used 33 vCPU-minutes."]}}